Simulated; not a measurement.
{"formula": "Fr2LiMnH6", "space_group": "P-3m1", "property": "effective masses", "method": {"name": "r²SCAN without spin–orbit coupling or phonons, as the bare bands' conductivity masses, averaged over each edge's carriers at 300 K", "program": "The DFT code and BoltzTraP2 26.3.1"}, "notes": ["A carrier's mass is the harmonic mean over directions.", "The distance to the next band is the least at one k-point, among the states within 0.1 eV of the edge.", "The masses are averaged over magnetic domains.", "The moments are held in their order, which a real crystal may have lost at 300 K. Another order, even of nearly the same energy, can halve or double a heavy mass.", "Values are capped at 50 mₑ. A heavier mass is only rough, and the interpolation's noise can make it far too light.", "The remaining notes are on the crystal's structure and ground state.", "Nearly all the compounds of Fr from which the hull is built are copies of like elements' compounds, so a missing competing phase is likelier than usual.", "r²SCAN can choose the wrong magnetic order, or give one to a crystal that really has none."], "caution": "Some of these results are doubtful; see the notes after them.", "structure": {"cell": {"a": 6.339, "c": 4.928}, "sites": [["Fr", "2d", "1/3", "2/3", 0.2356], ["Li", "1a", 0, 0, 0], ["Mn", "1b", 0, 0, 0.5], ["H", "6i", 0.1223, 0.8777, 0.7019]], "relaxed_in": "r²SCAN", "starting_structure": "a guess, made by putting other elements into another crystal's structure, with its cell estimated from like compounds, by learned potentials and a fit to DFT's volumes"}, "values": {"electron_mass_mₑ": 1.7, "electron_masses_by_direction_mₑ": {"in the ab plane": 2.0, "along c": 1.3}, "electron_density_of_states_mass_mₑ": 1.7, "effective_density_of_conduction_states_at_300_K_per_cm3": 5.6e+19, "distance_to_the_next_conduction_band_of_its_spin_eV": 0.08, "hole_mass_mₑ": "over 50", "hole_masses_by_direction_mₑ": {"in the ab plane": "over 50", "along c": "over 50"}, "hole_density_of_states_mass_mₑ": 25, "effective_density_of_valence_states_at_300_K_per_cm3": 3.1e+21, "distance_to_the_next_valence_band_of_its_spin_eV": 1.35}, "ground_state": {"method": "r²SCAN", "program": "dft", "energy_above_hull_meV_per_atom": 0, "magnetic_order": "antiferromagnetic", "kind_of_order_is_decided_in_this_method": false}, "notes_on_the_results": {"notes": ["Holes: 260 mₑ in the ab plane and 67 along c, with a harmonic mean of 130. Their density-of-states mass, with all bands and valleys, is 24.6 mₑ. At the edge's own wavevector, the next band of its spin lies 1.36 eV lower. Among the states within 0.1 eV of the edge, that vertical distance falls to about 1.35 eV.", "HSE06 puts a band edge in another valley, so the masses may differ from these.", "The gap of these bands, 0.87 eV, is well under HSE06's, 2.76, but HSE06 can overstate the gaps of such compounds, so either may be the nearer.", "The magnetic cell is twice as large as the crystal's primitive cell. That folds the bands, so the next band can be the same one, brought from another wavevector.", "The remaining notes are on the crystal's structure and ground state.", "The magnetic order is undecided, since the lowest states are too close to rank with confidence.", "The gap depends on the order: in r²SCAN and on the same k-points, another state, with a net moment of 2.0 μB per formula unit, has a gap that is 0.06 eV narrower.", "A non-collinear magnetic order, of which none was calculated, is likely to be lower.", "Without a U, the gap in r²SCAN of a compound with moments on an open d shell can be several times too narrow."], "on_the_method": {"known_error": "We have no test on magnets or on bands as narrow as its holes', whose masses depend strongly on the functional, and whose real carriers often hop as small polarons."}}, "run_times": {"this_property": ["r²SCAN single point with band energies, 6 runs (20 atoms, 126 k-points, spin-polarised): from 13 s (bands at 48 k-points) to 71 s (bands at 320 k-points) on 16 vCPUs, summing to 3.9 min.", "BoltzTraP2, band interpolation and Boltzmann transport (20 atoms, 6 bands, 395 irreducible k-points): 5 s on 4 vCPUs (Intel Xeon).", "Together these used 63 vCPU-minutes."]}}